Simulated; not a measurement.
{"reaction": "PtCl2(CO) + SiH2Cl2 → Pt(SiH2Cl)Cl3(CO)", "what": "Oxidative addition in the gas: the metal inserts into the Si–Cl bond of SiH2Cl2.", "about": "One reaction of two uncharged molecules in the gas. The first is a precursor for atomic layer or chemical vapour deposition, a fragment of one or the product of its earlier exchanges, and the other a co-reactant, etchant, by-product or radical that it may meet. Such reactions run where doses overlap, and are only analogues of those on a surface. The reaction was listed by rule, so the same pair may react faster in another way, and its molecules may never have been made. Each is taken as a monomer, though some, such as BH3 and many of Al's, dimerise. Formulas show which atoms are joined, and no multiple bonds.", "method": {"program": "PySCF 2.15.1, in Gaussian basis sets with density fitting. Elements beyond Kr have scalar-relativistic core potentials, and lighter ones no relativity.", "search": "The learned potential OrbMol-v2 searched each molecule's shapes, conformers and spins. It sought the path from random guesses with the bonds half made, and by drawing the free molecules together, and followed each saddle down on both sides. Isomers of one complex are taken to interconvert freely.", "structures": "The lowest few forms of each molecule and the lowest path's saddles were relaxed in ωB97X-D3(BJ), in def2-TZVP with def2-SVP on C and H. So were that path's intermediates, and the reactants' complex and the deepest one where the potential binds them by over 34 kJ/mol, in one whole spin. That functional also gave the harmonic vibrations (by finite differences), the dipoles, the Mayer bond orders and the Hirshfeld charges, whose free atoms are spherical, spin-restricted Hartree–Fock ones.", "energies": "Single points on those structures in def2-TZVPD, with no counterpoise correction. ωB97M-V is the main method, and each molecule has the spin that is lowest in it. Open shells are unrestricted, and so is a singlet saddle, pair's complex or molecule with a partly filled d shell, where ωB97X-D3(BJ) finds that lower. Those states were tested for stability only in that functional, from which the others start. The d⁰ molecules of Cr, Ru and Os were tested too, unless a doubt says otherwise, but are taken as open shells only where all four functionals prefer that by 8 kJ/mol or more, since exact exchange favours it. Other singlet molecules are restricted and untested. r²SCAN has no exact exchange, and usually puts barriers too low. Spin–orbit coupling is left out, but for the levels of free O, OH and halogen atoms, which are from separate first-order PBE0 runs in our DFT code.", "CCSD(T)": "On restricted Hartree–Fock orbitals with a frozen core, in def2-TZVPP, plus MP2's change on going to def2-QZVPP. It isn't extrapolated to a complete basis. Transition metals' outer s and p shells, and the d shells of Ga to Br and In to I, are correlated in these valence bases with no counterpoise correction, which overbinds their saddles and complexes (by up to 26 kJ/mol, or 39%, in a few tests in MP2).", "thermal_terms": "Ideal gases at 1 bar, of rigid rotors with unscaled harmonic vibrations, each in one conformer. The entropy of modes under about 100 cm⁻¹ is damped by Grimme's formula. All the methods share these terms.", "rates": "Transition-state theory from the free reactants over each saddle, with Eckart's tunnelling. That is in series with their meeting, as hard spheres 5 Å across, and with the products' parting, by detailed balance with such a meeting (or for a single product, with its falling apart at kT/h). They're forward rates, in the limit of high pressure, with any complex in a steady state. An error of 10 kJ/mol changes one eightfold at 300 °C. The shared entropies' error can be tenfold too, and isn't in the spread."}, "known_errors": ["Against measurements on small molecules, ωB97M-V missed three of our five marks. Its reaction enthalpies are off by 7 kJ/mol on average (8%) in 27 cases with no transition metal, which passed, and by 20 (24%) in 14 with one, which missed. Its 16 rates of abstraction are off threefold on average, which passed. Its 12 other rates are off twentyfold, and their changes between like cases by 106%, which missed. The worst are its only two of transition metals: Ti(NMe2)4 with NH3 is ten million times too slow, for no known reason, and Fe(CO)4 with H2, which changes spin, 20,000 times too fast. Its 20 activation energies are off by 7 kJ/mol (42%), which missed. In that order CCSD(T), which lacks that Ti case, is off by 6%, 16%, elevenfold, eightfold and 21%. Four more cases have no calculated rate. Nearly all the rates are of silanes and germanes, and none is of Mo, W, Ru, Rh or Ir, nor of an exchange between centres, a silylation, an addition to an oxo or a transfer of O.", "In 47 random cases with a rate, most of them small, a separate search from other random starts gave one over ten times higher in 1 (2%), by 300,000 times, and over ten times lower in 2.", "DFT refines only the potential's lowest saddle for a stage, unless that fails. "], "molecules": {"PtCl2(CO)": {"spin": "singlet", "charges_e": ["Pt +0.41"], "dipole_D": 1.05, "symmetry_number": 2}, "SiH2Cl2": {"spin": "singlet", "reacting_bonds": ["Si–Cl 2.04 Å, order 1.18"], "charges_e": ["Si +0.35"], "dipole_D": 1.23, "symmetry_number": 2}, "Pt(SiH2Cl)Cl3(CO)": {"spin": "singlet", "reacting_bonds": ["Pt–Si 2.40 Å, order 0.61", "Pt–Cl 2.29 Å, order 0.80"], "charges_e": ["Pt +0.38"], "dipole_D": 1.28, "symmetry_number": 1}}, "the_parted_bond_in_the_product": "Si–Cl 3.35 Å, order 0.07", "reaction_enthalpy_at_298_K_kJ_mol": {"ωB97M-V": -26.0, "PW6B95-D3(BJ)": -26.4, "PBE0-D3(BJ)": -28.0, "r²SCAN-D4": -27.8, "CCSD(T)": -27.0, "range": "2.0 kJ/mol, 7% of their mean size", "signs": "agree"}, "of_which_zero_point_kJ_mol": 4.0, "reaction_entropy_at_298_K_J_mol_K": -171.1, "ωB97M-V_reaction_free_energy_at_1_bar_kJ_mol": {"100 °C": 38.5, "200 °C": 56.3, "300 °C": 74.0, "400 °C": 91.5}, "paths": [{"whole_spin": "singlet", "tries": 240, "path": "The lowest found. A lower one may exist.", "stages": [{"imaginary_mode_cm-1": "101i", "enthalpy_over_the_free_reactants_at_298_K_kJ_mol": {"ωB97M-V": -26.5, "PW6B95-D3(BJ)": -24.2, "PBE0-D3(BJ)": -25.1, "r²SCAN-D4": -21.2, "CCSD(T)": -22.7, "range": "5.3 kJ/mol, 22% of their mean size", "signs": "agree"}, "of_which_zero_point_kJ_mol": 3.0, "entropy_at_298_K_J_mol_K": -179.0, "parting": ["Si–Cl 2.22 Å, order 0.82"], "forming": ["Pt–Si 2.69 Å, order 0.30", "Pt–Cl 2.33 Å, order 0.47"], "charge_on_the_first_reactants_atoms_e": -0.1, "structure_Å": "Pt 0.00 0.00 0.00; C -1.85 0.06 -0.33; O -2.95 0.13 -0.53; Cl 0.43 0.04 -2.25; Cl -0.39 -0.03 2.26; Cl 2.28 0.21 0.42; Si 1.44 2.26 0.27; H 1.85 2.68 1.62; H 2.26 2.68 -0.87; Cl -0.38 3.18 -0.02"}], "lowest_complexes_found": [{"what": "the reactants' complex", "enthalpy_over_the_free_reactants_at_298_K_kJ_mol": {"ωB97M-V": -90.8, "PW6B95-D3(BJ)": -83.6, "PBE0-D3(BJ)": -85.8, "r²SCAN-D4": -77.5, "range": "13.3 kJ/mol, 16% of their mean size", "signs": "agree"}, "entropy_at_298_K_J_mol_K": -166.4, "parting": ["Si–Cl 2.13 Å, order 0.91"], "forming": ["Pt–Si 3.62 Å, order 0.00", "Pt–Cl 2.39 Å, order 0.42"], "other_bonds_between_the_two": ["Cl–Si 2.96 Å, order 0.17"], "charge_on_the_first_reactants_atoms_e": -0.14}]}], "rates": {"°C": [100, 200, 300, 400], "log10_rate_constant_cm3_per_molecule_and_s": {"ωB97M-V": [-12.3, -13.0, -13.4, -13.6], "PW6B95-D3(BJ)": [-12.5, -13.2, -13.5, -13.8], "PBE0-D3(BJ)": [-12.4, -13.0, -13.4, -13.7], "r²SCAN-D4": [-12.9, -13.4, -13.8, -14.0], "CCSD(T)": [-12.7, -13.3, -13.6, -13.9], "range": [0.6, 0.4, 0.4, 0.4]}, "ωB97M-V_log10_chance_per_collision": [-2.7, -3.4, -3.9, -4.2], "ωB97M-V_limited_at_300_°C_by": "a saddle", "ωB97M-V_tunnelling_factor_at_the_highest_saddle": [1.0, 1.0, 1.0, 1.0]}, "doubts": ["A single product has to lose its energy in collisions, so at a reactor's low pressure the rate can be far lower, or the product may fall apart in another way.", "Some of these results are doubtful; see the notes after them."], "notes_on_the_results": {"doubts": ["In ωB97X-D3(BJ) Pt(SiH2Cl)Cl3(CO) has a singlet form at least 51 kJ/mol lower, in which a new Cl–Si bond has formed and a ligand has left the Pt, so it may not last.", "In DFT the singlet path stops at an intermediate, and the rest of the way wasn't followed, so a higher saddle may have been missed.", "Its highest saddle lies below the free reactants in electronic energy, where transition-state theory overstates the rate. No barrier was sought on the way into the complex before it.", "In the product an atom bridges the metal and a Si (Si–Cl 2.50 Å, order 0.51), which its formula doesn't show."]}, "run_times": ["search over shapes, conformers and spins, with the learned potential OrbMol-v2, 3 runs (5 to 10 atoms): 13 to 55 s each on 4 vCPUs (AMD EPYC, Intel Xeon).", "ωB97X-D3(BJ) relaxations and vibrations, and single points in four functionals, in PySCF (5 atoms): 673 s on 16 vCPUs (AMD EPYC).", "ωB97X-D3(BJ) relaxations and vibrations, and single points in four functionals, in PySCF (5 atoms): 66 s on 4 vCPUs (AMD EPYC).", "ωB97X-D3(BJ) relaxations and vibrations, and single points in four functionals, in PySCF (10 atoms): 2,065 s on 8 vCPUs (AMD EPYC).", "search for a reaction's path, with the learned potential OrbMol-v2, 2 runs (10 atoms): 340 to 391 s each on 16 vCPUs (AMD EPYC).", "ωB97X-D3(BJ) saddle search and vibrations, and single points in four functionals, in PySCF (10 atoms): 2,069 s on 8 vCPUs (AMD EPYC).", "ωB97X-D3(BJ) relaxation of a complex, its vibrations, and single points in four functionals, in PySCF (10 atoms): 1,031 s on 8 vCPUs (AMD EPYC).", "CCSD(T) in a triple-zeta basis, and MP2 in that and a quadruple-zeta one, in PySCF, 2 runs (10 atoms): 2,353 to 3,072 s each on 16 vCPUs (AMD EPYC, Intel Xeon).", "CCSD(T) in a triple-zeta basis, and MP2 in that and a quadruple-zeta one, in PySCF (5 atoms): 563 s on 8 vCPUs (AMD EPYC).", "CCSD(T) in a triple-zeta basis, and MP2 in that and a quadruple-zeta one, in PySCF (5 atoms): 63 s on 4 vCPUs (AMD EPYC)."]}